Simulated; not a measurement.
{"material": "Fd-3m MgCu₂(110) on I-42d AgGaTe₂(101)", "family": "metals on semiconductors and insulators", "design": {"substrate": "AgGaTe2", "film": "MgCu2", "fit": 1}, "method": "One abrupt interface between two stoichiometric slabs in vacuum, at 0 K, with the film strained to the substrate. Each crystal was relaxed beforehand in r²SCAN+rVV10 in VASP. The learned potential PET-MAD ranked its faces and endings, and with D3 chose the arrangement, and but for a ferromagnet set the film's thinning and inner displacements and each slab's far face, which DFT holds as they are. r²SCAN+rVV10 in our DFT code (PAW, 480 eV, dipole correction) relaxed up to 6 Å on each side of the interface, and the same atoms of each slab alone, for up to three pairs of endings. The values are those of the pair with the highest work of separation less what its two cuts cost in the potential. Band edges are those of the unstrained bulk crystals in HSE06, plus any spin–orbit shift from r²SCAN in VASP, lined up by the atoms' potentials in each slab's middle, and followed to the interface along any field there.", "check_against_measurements": {"summary": "The barriers were compared with published measurements on 249 pairs, whatever face was measured and with a pair's two barriers related by its measured gap, and were 0.45 eV off for electrons and 0.53 for holes (root mean square), with the largest misses on wide gaps. Their differences between two substrates under one metal beat predicting none, though for electrons only narrowly without the gaps of over 5 eV, but those between two metals on one substrate didn't: they were 0.44 eV off against 0.38, though 70% of those measured at 0.2 eV or more had the right sign. The works were compared with those of 62 pairs, mostly from liquid drops on ceramics or glass and then raised by 28% (the median by which the solid metals' calculated surface energies exceed their liquids' measured surface tensions), and were 0.76 J/m² too high on average, most of all on nitrides, SiC and diamond, and their differences were worse than predicting none (1.04 against 0.54 J/m²). The dipole is unchecked. Where two metals' barriers were calculated to differ by 0.65 eV or more, the measured difference was typically a third of that, so a ranking of metals is the calculation's, and may not hold in real contacts. The 25 electron barriers that were calculated at 0.6 eV or less, with 1.5 eV or more for holes, were 0.5 eV too low on average. About a fifth of the library was added after this comparison: most of its magnets, ordered alloys and semimetals, every crystal of over 24 atoms, and those with Pr, Nd or a noble gas. Eleven electron barriers with those metals, seven of them Cr's, were then 0.77 eV off, or 0.43 without Cr on BN, which was 2.2 eV too low. Three more were stopped unfinished.", "properties": {"electron barrier": {"bar": "missed, with an error in a change of substrate of 0.63 eV, against a bar of 0.40 and 1.31 for predicting no change", "least_change_taken_as_resolved": "0.65 eV"}, "hole barrier": {"bar": "missed, with an error in a change of substrate of 0.80 eV, against a bar of 0.40 and 1.71 for predicting no change", "least_change_taken_as_resolved": "0.8 eV"}}, "failed": {"a barrier's change between two metals on one substrate": "an error of 0.44 eV, against a bar of 0.40 and 0.38 for predicting no change", "work of separation": "an error in a change of 1.04 J/m², against a bar of 0.45 and 0.54 for predicting no change"}}, "warnings": ["Nothing tests whether the two crystals would react, or whether this interface could be grown. Other faces, endings or oxygen contents can give very different values."], "caution": "Some of these results are doubtful; see the notes after them.", "substrate": {"formula": "AgGaTe2", "space_group": "I-42d", "lattice_lengths_A": [6.32, 6.32, 12.068], "face": "(101)", "cells_in_the_ending": 1, "outer_planes_before_relaxing": "Ag, Te at 0.7 Å, Ag at 1.4 Å, Te at 2.2 Å", "hse06_gap_eV": 1.06, "spin_orbit_coupling_included": true, "bare_ionisation_energy_eV": 5.11, "bare_electron_affinity_eV": 4.05}, "film": {"formula": "MgCu2", "space_group": "Fd-3m", "lattice_lengths_A": [6.94, 6.94, 6.94], "face": "(110)", "cells_in_the_ending": 1, "outer_planes_before_relaxing": "Cu₂, Mg₂Cu₂ at 1.2 Å, Cu₂ at 2.5 Å", "bare_work_function_eV": 4.1}, "fit": "4 cells of MgCu₂(110) on 3 of AgGaTe₂(101), with [1-11] along [1-3-1], in 129.1 Å² and 216 atoms; the film is strained by −1.8% and −3.4% in the plane and +2.2% along its normal", "values": {"electron_barrier_eV": 0.3, "hole_barrier_eV": 0.75, "work_of_separation_J_per_m2": 1.63, "shortest_distance_across_A": 2.5, "interface_dipole_eV": -0.26}, "standard_errors": {}, "definitions": {"electron_barrier_eV": "The substrate's conduction edge less the Fermi level.", "hole_barrier_eV": "The Fermi level less the substrate's valence edge.", "work_of_separation_J_per_m2": "The energy to part the interface into two relaxed slabs, with the film still strained.", "shortest_distance_across_A": "The shortest distance between an atom of the substrate and one of the film.", "interface_dipole_eV": "How far joining raises the film's levels against the substrate's, from where a common vacuum level puts them."}, "search": ["the learned potential PET-MAD, with D3's dispersion, relaxed 64 placings of 6 pairs of endings, and has a work of separation of 1.83 J/m² for this one", "AgGaTe₂ ends, before relaxing and in one cell of its face, in Ag, Te at 0.7 Å, Ag at 1.4 Å, Te at 2.2 Å", "MgCu₂ ends, before relaxing and in one cell of its face, in Cu₂, Mg₂Cu₂ at 1.2 Å, Cu₂ at 2.5 Å"], "other_endings": ["in the same DFT with AgGaTe₂ ending in Te, Ga at 0.6 Å, Te at 1.3 Å, Ga at 2.0 Å, which ranks 0.07 J/m² behind: electron barrier 0.50 eV, hole barrier 0.56 eV, dipole −0.57 eV and work of separation 1.55 J/m²", "in the same DFT with MgCu₂ ending in Cu, Mg₂Cu₂ at 1.2 Å, Cu₂ at 2.5 Å, which ranks 0.28 J/m² behind: electron barrier 0.23 eV, hole barrier 0.83 eV, dipole −0.24 eV and work of separation 1.34 J/m²"], "bonding": "shortest distance across 2.50 Å (Cu–Te, the film's atom first); contacts within 1.17 times their covalent radii and 0.7 Å of both atoms' shortest: Cu–Te 7.0 per nm² at 2.50–2.86 Å, Cu–Ag 23.2 per nm² at 2.61–2.95 Å, Mg–Ag 4.6 per nm² at 2.77–2.98 Å, Mg–Te 3.1 per nm² at 2.85–3.20 Å", "structure": {"cell_A": [[9.479, 6.811, 0.0], [-9.479, 6.811, 0.0], [0.0, 0.0, 48.0]], "symbols": "Te Ga Te Ga Te Ag Te Ag Te Ga Te Ga Te Ag Te Ag Te Ga Te Ga Te Ag Te Ag Te Ga Te Ga Te Ag Te Ag Te Ga Te Ga Te Ag Te Ag Te Ga Te Ga Te Ag Te Ag Te Ga Te Ga Te Ag Te Ag Te Ga Te Ga Te Ag Te Ag Te Ga Te Ga Te Ag Te Ag Te Ga Te Ga Te Ag Te Ag Te Ga Te Ga Te Ag Te Ag Te Ga Te Ga Te Ag Te Ag Mg Mg Cu Cu Cu Cu Mg Mg Cu Cu Cu Cu Mg Mg Cu Cu Cu Cu Mg Mg Cu Cu Cu Cu Mg Mg Cu Cu Cu Cu Mg Mg Cu Cu Cu Cu Mg Mg Cu Cu Cu Cu Mg Mg Cu Cu Cu Cu Mg Mg Cu Cu Cu Cu Mg Mg Cu Cu Cu Cu Mg Mg Cu Cu Cu Cu Mg Mg Cu Cu Cu Cu Mg Mg Cu Cu Cu Cu Mg Mg Cu Cu Cu Cu Mg Mg Cu Cu Cu Cu Mg Mg Cu Cu Cu Cu Mg Mg Cu Cu Cu Cu Mg Mg Cu Cu Cu Cu Mg Mg Cu Cu Cu Cu Mg Mg Cu Cu Cu Cu", "substrate_atoms": 96, "positions_from_the_learned_potential_A": [[-1.5, 8.07, 7.45], [-0.39, 10.02, 8.66], [-4.73, 5.49, 8.39], [3.13, 7.41, 9.32], [1.7, 9.55, 10.08], [-6.18, 4.96, 10.7], [-1.73, 6.87, 11.46], [-0.03, 8.94, 12.16], [-4.74, 4.28, 12.98], [0.0, 13.1, 13.58], [1.69, 8.36, 14.28], [3.16, 10.43, 14.98], [1.58, 12.45, 15.58], [-0.0, 7.76, 16.38], [-1.69, 9.83, 17.08], [-0.0, 11.9, 17.78], [1.58, 7.21, 18.58], [3.16, 9.22, 19.18], [1.69, 11.29, 19.88], [-6.32, 6.55, 20.58], [-1.58, 8.57, 21.18], [-0.0, 10.69, 21.98], [-4.85, 5.95, 22.68], [3.16, 8.02, 23.38], [1.7, 10.19, 24.04], [-6.38, 5.5, 24.79], [-1.57, 7.33, 25.66], [-0.1, 9.48, 25.77], [-4.68, 4.76, 26.79], [-2.48, 5.47, 28.38], [1.35, 9.44, 27.99], [-7.06, 5.34, 28.43], [1.66, 1.26, 7.45], [2.77, 3.21, 8.66], [-1.57, 12.3, 8.39], [-3.19, 7.41, 9.32], [-4.62, 9.55, 10.08], [6.46, 4.96, 10.7], [-8.05, 6.87, 11.46], [-6.35, 8.94, 12.16], [-1.58, 11.09, 12.98], [3.16, 6.29, 13.58], [-4.63, 8.36, 14.28], [-3.16, 10.43, 14.98], [4.74, 5.64, 15.58], [-6.32, 7.76, 16.38], [1.47, 3.02, 17.08], [3.16, 5.09, 17.78], [-4.74, 7.21, 18.58], [-3.16, 9.22, 19.18], [4.85, 4.48, 19.88], [6.32, 6.55, 20.58], [1.58, 1.76, 21.18], [3.16, 3.88, 21.98], [7.79, 5.95, 22.68], [-3.16, 8.02, 23.38], [-4.76, 10.15, 24.16], [6.18, 5.44, 24.68], [-7.92, 7.44, 25.69], [3.07, 2.76, 26.13], [-1.29, 11.76, 26.28], [-9.43, 6.81, 28.33], [-4.84, 8.82, 28.16], [6.97, 5.09, 28.62], [4.82, 8.07, 7.45], [-3.55, 3.21, 8.66], [1.59, 5.49, 8.39], [-0.03, 0.6, 9.32], [-1.46, 2.74, 10.08], [0.14, 4.96, 10.7], [4.59, 6.87, 11.46], [6.29, 8.94, 12.16], [1.58, 4.28, 12.98], [-3.16, 6.29, 13.58], [-1.47, 1.55, 14.28], [-0.0, 3.62, 14.98], [-1.58, 5.64, 15.58], [6.32, 7.76, 16.38], [4.63, 9.83, 17.08], [-3.16, 5.09, 17.78], [7.9, 7.21, 18.58], [-0.0, 2.41, 19.18], [-1.47, 4.48, 19.88], [-0.0, 6.55, 20.58], [4.74, 8.57, 21.18], [-3.16, 3.88, 21.98], [1.47, 5.95, 22.68], [-0.0, 1.21, 23.38], [-1.5, 3.4, 24.09], [0.09, 5.38, 24.88], [4.76, 7.42, 25.68], [-3.16, 2.71, 25.98], [1.69, 4.88, 26.99], [4.57, 6.67, 28.42], [-1.36, 2.49, 27.94], [-0.14, 6.95, 28.39], [2.31, 3.55, 40.55], [-0.06, 1.67, 40.55], [8.24, 6.02, 40.51], [-8.35, 6.02, 40.51], [-0.06, 4.24, 39.48], [-7.17, 7.79, 39.48], [-0.06, 0.05, 38.1], [-7.17, 5.17, 38.1], [1.13, 2.61, 38.14], [-1.24, 2.61, 38.14], [-7.17, 7.72, 36.92], [-0.06, 4.32, 36.92], [2.31, 3.48, 35.68], [-0.06, 1.75, 35.68], [8.24, 6.02, 35.68], [-8.35, 6.02, 35.68], [-0.07, 4.33, 34.4], [-7.19, 7.72, 34.44], [-0.06, 0.07, 33.2], [-7.17, 5.16, 33.23], [1.12, 2.63, 33.2], [-1.25, 2.62, 33.16], [-7.18, 7.76, 31.96], [-0.08, 4.26, 31.82], [2.29, 3.53, 30.7], [-0.02, 1.7, 30.7], [8.25, 6.0, 30.77], [-8.34, 6.08, 30.68], [0.03, 4.34, 29.24], [-6.98, 7.81, 29.48], [-2.43, 10.36, 40.55], [-4.8, 8.48, 40.55], [-5.98, 6.02, 40.51], [-3.61, 6.02, 40.51], [4.68, 4.24, 39.48], [-2.43, 7.79, 39.48], [-4.8, 6.87, 38.1], [-2.43, 5.17, 38.1], [-3.61, 9.42, 38.14], [3.5, 2.61, 38.14], [-2.43, 7.72, 36.92], [4.68, 4.32, 36.92], [-2.43, 10.29, 35.68], [-4.8, 8.56, 35.68], [-5.98, 6.02, 35.68], [-3.61, 6.02, 35.68], [4.68, 4.32, 34.47], [-2.42, 7.71, 34.44], [-4.79, 6.83, 33.27], [-2.41, 5.14, 33.17], [-3.61, 9.43, 33.26], [3.49, 2.61, 33.26], [-2.41, 7.76, 31.95], [4.65, 4.31, 32.02], [-2.41, 10.31, 30.87], [-4.81, 8.54, 30.97], [-5.98, 6.01, 30.84], [-3.61, 6.03, 30.79], [4.7, 4.14, 29.57], [-2.56, 7.9, 29.5], [-2.43, 3.55, 40.55], [4.68, 8.48, 40.55], [3.5, 6.02, 40.51], [5.87, 6.02, 40.51], [-4.8, 4.24, 39.48], [7.05, 7.79, 39.48], [4.68, 6.87, 38.1], [7.05, 5.17, 38.1], [-3.61, 2.61, 38.14], [3.5, 9.42, 38.14], [7.05, 7.72, 36.92], [-4.8, 4.32, 36.92], [-2.43, 3.48, 35.68], [4.68, 8.56, 35.68], [3.5, 6.02, 35.68], [5.87, 6.02, 35.68], [-4.79, 4.32, 34.41], [7.06, 7.73, 34.45], [4.68, 6.87, 33.23], [7.05, 5.18, 33.25], [-3.61, 2.6, 33.21], [3.5, 9.41, 33.2], [7.04, 7.71, 31.97], [-4.77, 4.22, 31.88], [-2.42, 3.51, 30.62], [4.67, 8.5, 30.73], [3.49, 5.98, 30.73], [5.84, 5.99, 30.76], [-4.8, 4.33, 29.44], [6.97, 7.73, 29.53], [2.31, 10.36, 40.55], [-0.06, 8.48, 40.55], [-1.24, 6.02, 40.51], [1.13, 6.02, 40.51], [-0.06, 11.05, 39.48], [2.31, 7.79, 39.48], [-0.06, 6.87, 38.1], [2.31, 5.17, 38.1], [1.13, 9.42, 38.14], [-1.24, 9.42, 38.14], [2.31, 7.72, 36.92], [-0.06, 11.13, 36.92], [2.31, 10.29, 35.68], [-0.06, 8.56, 35.68], [-1.24, 6.02, 35.68], [1.13, 6.02, 35.68], [-0.05, 11.13, 34.44], [2.31, 7.71, 34.44], [-0.07, 6.87, 33.19], [2.3, 5.16, 33.21], [1.13, 9.42, 33.2], [-1.23, 9.44, 33.23], [2.3, 7.7, 31.95], [-0.01, 11.13, 31.96], [2.34, 10.33, 30.78], [-0.07, 8.55, 30.73], [-1.25, 6.06, 30.65], [1.12, 6.0, 30.71], [-0.05, 11.05, 29.5], [2.35, 7.73, 29.52]], "relaxed_positions_A": [[-1.5, 8.07, 7.45], [-0.39, 10.02, 8.66], [-4.73, 5.49, 8.39], [3.13, 7.41, 9.32], [1.7, 9.55, 10.08], [-6.18, 4.96, 10.7], [-1.73, 6.87, 11.46], [-0.03, 8.94, 12.16], [-4.74, 4.28, 12.98], [0.0, 13.1, 13.58], [1.69, 8.36, 14.28], [3.16, 10.43, 14.98], [1.58, 12.45, 15.58], [0.0, 7.76, 16.38], [-1.69, 9.83, 17.08], [0.0, 11.9, 17.78], [1.58, 7.21, 18.58], [3.16, 9.22, 19.18], [1.69, 11.29, 19.88], [-6.32, 6.55, 20.58], [-1.58, 8.57, 21.18], [0.0, 10.69, 21.98], [-4.85, 5.95, 22.68], [3.16, 8.02, 23.38], [1.69, 10.19, 24.03], [-6.37, 5.48, 24.8], [-1.57, 7.33, 25.64], [-0.1, 9.47, 25.77], [-4.66, 4.74, 26.79], [-2.45, 5.43, 28.41], [1.38, 9.44, 27.98], [-7.05, 5.34, 28.45], [1.66, 1.26, 7.45], [2.77, 3.21, 8.66], [-1.57, 12.3, 8.39], [-3.19, 7.41, 9.32], [-4.62, 9.55, 10.08], [6.46, 4.96, 10.7], [-8.05, 6.87, 11.46], [-6.35, 8.94, 12.16], [-1.58, 11.09, 12.98], [3.16, 6.29, 13.58], [-4.63, 8.36, 14.28], [-3.16, 10.43, 14.98], [4.74, 5.64, 15.58], [-6.32, 7.76, 16.38], [1.47, 3.02, 17.08], [3.16, 5.09, 17.78], [-4.74, 7.21, 18.58], [-3.16, 9.22, 19.18], [4.85, 4.48, 19.88], [6.32, 6.55, 20.58], [1.58, 1.76, 21.18], [3.16, 3.88, 21.98], [7.79, 5.95, 22.68], [-3.16, 8.02, 23.38], [-4.78, 10.13, 24.16], [6.16, 5.43, 24.67], [-7.91, 7.45, 25.66], [3.06, 2.78, 26.16], [-1.29, 11.75, 26.23], [-9.42, 6.79, 28.34], [-4.87, 8.78, 28.17], [7.03, 5.09, 28.61], [4.82, 8.07, 7.45], [-3.55, 3.21, 8.66], [1.59, 5.49, 8.39], [-0.03, 0.6, 9.32], [-1.46, 2.74, 10.08], [0.14, 4.96, 10.7], [4.59, 6.87, 11.46], [6.29, 8.94, 12.16], [1.58, 4.28, 12.98], [-3.16, 6.29, 13.58], [-1.47, 1.55, 14.28], [0.0, 3.62, 14.98], [-1.58, 5.64, 15.58], [6.32, 7.76, 16.38], [4.63, 9.83, 17.08], [-3.16, 5.09, 17.78], [7.9, 7.21, 18.58], [0.0, 2.41, 19.18], [-1.47, 4.48, 19.88], [0.0, 6.55, 20.58], [4.74, 8.57, 21.18], [-3.16, 3.88, 21.98], [1.47, 5.95, 22.68], [0.0, 1.21, 23.38], [-1.51, 3.39, 24.08], [0.08, 5.38, 24.88], [4.74, 7.4, 25.66], [-3.16, 2.69, 25.99], [1.68, 4.91, 26.98], [4.63, 6.68, 28.43], [-1.34, 2.47, 27.92], [-0.14, 6.96, 28.41], [2.32, 3.55, 40.64], [-0.05, 1.66, 40.64], [8.25, 6.01, 40.6], [-8.34, 6.01, 40.6], [-0.05, 4.24, 39.57], [-7.16, 7.79, 39.57], [-0.05, 0.05, 38.19], [-7.16, 5.16, 38.19], [1.13, 2.61, 38.23], [-1.23, 2.61, 38.23], [-7.16, 7.72, 37.01], [-0.05, 4.31, 37.01], [2.32, 3.47, 35.77], [-0.05, 1.74, 35.77], [8.24, 6.01, 35.77], [-8.34, 6.01, 35.77], [-0.06, 4.33, 34.47], [-7.18, 7.72, 34.52], [-0.05, 0.07, 33.25], [-7.17, 5.17, 33.29], [1.12, 2.63, 33.26], [-1.23, 2.6, 33.2], [-7.17, 7.77, 32.01], [-0.06, 4.25, 31.85], [2.31, 3.52, 30.68], [-0.01, 1.71, 30.72], [8.27, 5.99, 30.77], [-8.32, 6.08, 30.7], [0.03, 4.34, 29.24], [-6.98, 7.8, 29.51], [-2.42, 10.36, 40.64], [-4.79, 8.48, 40.64], [-5.97, 6.01, 40.6], [-3.6, 6.01, 40.6], [4.69, 4.24, 39.57], [-2.42, 7.79, 39.57], [-4.79, 6.86, 38.19], [-2.42, 5.16, 38.19], [-3.6, 9.42, 38.23], [3.51, 2.61, 38.23], [-2.42, 7.72, 37.01], [4.69, 4.31, 37.01], [-2.42, 10.28, 35.77], [-4.79, 8.55, 35.77], [-5.97, 6.01, 35.77], [-3.6, 6.01, 35.77], [4.69, 4.31, 34.55], [-2.4, 7.71, 34.51], [-4.77, 6.84, 33.33], [-2.39, 5.13, 33.23], [-3.6, 9.43, 33.31], [3.5, 2.62, 33.31], [-2.4, 7.75, 32.0], [4.67, 4.31, 32.04], [-2.39, 10.31, 30.88], [-4.8, 8.53, 31.0], [-5.97, 6.0, 30.87], [-3.59, 6.01, 30.82], [4.75, 4.14, 29.56], [-2.53, 7.88, 29.54], [-2.42, 3.55, 40.64], [4.69, 8.48, 40.64], [3.51, 6.01, 40.6], [5.88, 6.01, 40.6], [-4.79, 4.24, 39.57], [7.06, 7.79, 39.57], [4.69, 6.86, 38.19], [7.06, 5.16, 38.19], [-3.6, 2.61, 38.23], [3.51, 9.42, 38.23], [7.06, 7.72, 37.01], [-4.79, 4.31, 37.01], [-2.42, 3.47, 35.77], [4.69, 8.55, 35.77], [3.51, 6.01, 35.77], [5.88, 6.01, 35.77], [-4.78, 4.32, 34.46], [7.08, 7.73, 34.52], [4.69, 6.87, 33.28], [7.06, 5.18, 33.3], [-3.59, 2.59, 33.25], [3.51, 9.4, 33.25], [7.06, 7.71, 31.99], [-4.76, 4.21, 31.9], [-2.4, 3.5, 30.64], [4.7, 8.49, 30.72], [3.5, 5.97, 30.74], [5.86, 5.99, 30.76], [-4.79, 4.34, 29.45], [7.01, 7.73, 29.52], [2.32, 10.36, 40.64], [-0.05, 8.48, 40.64], [-1.23, 6.01, 40.6], [1.14, 6.01, 40.6], [-0.05, 11.05, 39.57], [2.32, 7.79, 39.57], [-0.05, 6.86, 38.19], [2.32, 5.16, 38.19], [1.13, 9.42, 38.23], [-1.23, 9.42, 38.23], [2.32, 7.72, 37.01], [-0.05, 11.12, 37.01], [2.32, 10.28, 35.77], [-0.05, 8.55, 35.77], [-1.23, 6.01, 35.77], [1.14, 6.01, 35.77], [-0.04, 11.12, 34.52], [2.32, 7.71, 34.5], [-0.06, 6.87, 33.24], [2.31, 5.15, 33.25], [1.14, 9.41, 33.24], [-1.22, 9.44, 33.28], [2.31, 7.7, 31.97], [0.0, 11.13, 32.0], [2.35, 10.33, 30.81], [-0.05, 8.55, 30.76], [-1.24, 6.05, 30.68], [1.12, 5.99, 30.72], [-0.0, 11.04, 29.5], [2.37, 7.72, 29.52]], "largest_force_eV_per_A": 0.011}, "notes_on_the_results": {"known_limit": "The crystals have begun to react or mix, which the values include, where atoms have lost at least half of their shortest bonds to their own crystal and are bonded to the other: 1 Te of AgGaTe₂ (from Ag to Cu) and 2 Ag of AgGaTe₂ (from Te to Cu). Against measurements of liquid metals on crystals with a gap, this method's works of separation did worse than predicting no change. They are those of ideal, clean faces, and can be many times the measured ones, above all on diamond, SiC and nitrides. Where a line on other endings gives only their values, their warnings weren't printed. Such an ending may have a field, charge in its bands, next to no gap or rearranged atoms, as about half of those in a test of junctions did. Our DFT code often warns that a k-mesh, which is shifted off Γ, lacks the crystal's symmetry. For 107 bulk crystals with that warning, the HSE06 gaps were within 0.1 eV of VASP's. Its effect on the slabs is untested.", "warnings": ["The interface has rearranged, moving an atom of Ag in AgGaTe₂ by 2.9 Å. The work includes that, and another search could end elsewhere."]}, "run_times": ["structure search with the learned potential PET-MAD and D3 (216 atoms): 511 s on 16 vCPUs (AMD EPYC).", "r²SCAN+rVV10 potentials and edges of a bulk crystal in our DFT code (8 atoms): 8 s on 16 vCPUs (AMD EPYC).", "HSE06 band edges of a bulk crystal in our DFT code (8 atoms): 13 s on 16 vCPUs (AMD EPYC).", "r²SCAN+rVV10 relaxation of a slab in our DFT code, 7 runs (96 to 216 atoms): 133 to 1,190 s each on 16 vCPUs (AMD EPYC, Intel Xeon).", "r²SCAN+rVV10 single point of a slab in our DFT code, 3 runs (216 atoms): 466 to 1,040 s each on 60 vCPUs (AMD EPYC, Intel Xeon).", "r²SCAN+rVV10 single point of a slab in our DFT code, 4 runs (96 to 120 atoms): 176 to 347 s each on 16 vCPUs (AMD EPYC)."]}